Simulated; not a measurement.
{"subject": "Diffusion of the Si vacancy along the coincidence interface of tetragonal MoSi2(110) with N-terminated wurtzite AlN(000-1)", "series": ["Vacancies, alone or with a guest, diffusing along the coincidence interface of tetragonal MoSi2(110) with N-terminated wurtzite AlN(000-1), in which the moving element changes", "Diffusion of the Si vacancy along interfaces of MoSi2 (C11b), in which the liner or cap changes"], "method": "Plane-wave PAW r²SCAN, at a cutoff of 510 eV, with no spin–orbit coupling, zero-point energy, tunnelling or entropy. The periodic cell has 153 sites and one defect, 9.0 Å from its images. Its size is fixed, as are the atoms at its second interface, 15.7 Å away through the MoSi2 and 10.5 Å on the other side. The perfect crystal's cell has 81 sites, and meshes that are about as dense. The perfect crystal's lowest form was also relaxed in r²SCAN in a cell of 432 sites. That changes its lowest energy by -0.51 eV in r²SCAN, -0.42 eV in PBEsol and -0.42 eV in RPBE, and the segregation energies count from there. The perfect crystal's barriers are still the smaller cell's. A learned potential proposed the defect's forms and the hops between them, some of several atoms at once, from 4.5 Å into the MoSi2, where heights are negative, to 1.0 Å beyond the interface. An optimiser of ours then relaxed on r²SCAN's forces the forms that might be lowest, and the forms and saddles of the lowest routes, aiming at 0.03 eV/Å, on 6 k-points and with a Gaussian smearing of 0.25 eV. Those runs had no spin. Hops in which atoms pass from site to site in a ring round the cell, or that take an antisite about half its width from the rest of the defect, were left out. Each relaxed hop was traced from end to end, in steps that move no atom by more than about 1 Å, so a short one may have no points but its ends and its top. No frequencies were calculated. Each energy is a single point on 30 k-points, with a search for lower electronic states, extrapolated from a smearing of 0.15 eV. There the program solves a few k-points and interpolates to the rest, and the search's trials take a coarser mesh. The other methods are such single points on r²SCAN's deciding structures, on 30 k-points, scaled to their own volume of MoSi2: PBEsol (480 eV, lengths × 0.9978) and RPBE (480 eV, lengths × 1.0101). Lengths, charges and moments are r²SCAN's. A route is a chain of hops that carries the defect on without end, at least partly along the named direction, and its migration barrier is its highest point over that defect's lowest form. Either element could hop into the vacancy, making antisites near it (up to three in the search's starts), so the defect is any such group that lacks one Si atom, and it travels whole. Routes that need a second vacancy are left out. The clean interface has the crystal's composition, and a strongly bound defect may mean that a real one doesn't. Each migration barrier counts from the lowest state in its own cell, so where the interface binds the mover it can have a higher one than the crystal and still carry more.", "known_errors": "In random cases without a gap, a second search, twice as hard and on another potential, changed the easiest direction's value by 0.03 eV on average (2% of the mean value), and by over 0.1 eV in 4 of 32, and the other direction's by 0.02 eV on average (1% of the mean value), and by over 0.1 eV in 3 of 32. In tests, mostly of metals' grain boundaries, a new search in a cell of about twice the area changed the easiest direction's value by 0.15 eV on average (8% of the mean value), and by over 0.1 eV in 7 of 12, and the other direction's by 0.13 eV on average (6% of the mean value), and by over 0.1 eV in 3 of 11. One ordered boundary or interface at 0 K isn't a real one, which is more disordered and has many routes. In MoSi2 and WSi2 a defect's energy can converge slowly with the cell's size. So a weak binding's sign may differ at a lower coverage. ", "lab_check": "This sort missed its lab check, of activation energies along wires' interfaces. Differences between liners or caps were off by 0.39 eV, or 128% of their measured size. Real liners and caps are often amorphous, and ours are crystals.", "clean_interface": {"method": "r²SCAN", "surface_cells_of_wire_and_partner": [4, 9], "angle_between_their_shortest_lattice_vectors_deg": 0.1, "wire_strain_percent": 0, "partner_principal_strains_percent": [-2.8, -3.1], "wire_thickness_A": 15.7, "partner_thickness_A": 10.5, "wire_atoms_in_a_full_layer": 12, "wire_atoms_added_at_the_interface": 9, "wires_outer_layers": [{"atoms": 9, "spacing_from_the_partners_first_layer_A": 1.87}], "pairs_across_the_interface": {"Mo-Al": {"shortest_A": 3.15, "within_3.3_A": {"pairs_per_nm2": 9.9, "mean_A": 3.2}}, "Mo-N": {"shortest_A": 2.15, "within_2.7_A": {"pairs_per_nm2": 4.2, "mean_A": 2.19}}, "Si-Al": {"shortest_A": 2.7, "within_2.78_A": {"pairs_per_nm2": 2.8, "mean_A": 2.71}}, "Si-N": {"shortest_A": 1.78, "within_2.18_A": {"pairs_per_nm2": 8.5, "mean_A": 1.81}}}, "work_of_parting_one_layer_within_the_wire_J_m2": 3.26, "found_by": "learned potentials' searches over translations and the number of the wire's formula units, with the lowest forms relaxed in r²SCAN. The orientation and termination were chosen, and the interface was kept sharp."}, "in_the_perfect_crystal": [{"defect": "the Si vacancy", "searched": {"PET-MAD": {"starts": 283, "forms": 243, "paths": 24}, "r²SCAN": {"forms": 8, "paths": 1}}, "forms": [{"form": "A", "emptiest_Si_site_before_it_was_emptied": {"neighbours_A": {"Si": [2.58, 2.63, 2.63, 2.63, 2.63, 3.2, 3.2, 3.2, 3.2], "Mo": [2.6, 2.6, 2.6, 2.6, 2.62]}, "next_atom_beyond_those_A": 4.11, "Voronoi_volume_A3": 13.4}, "nearest_atom_to_that_site_now_A": 2.46, "over_the_lowest_form_eV": {"r²SCAN": 0.0}}, {"form": "B", "antisites": ["Mo on Si, 2.6 Å from the empty site"], "element_of_the_empty_site": "Mo", "emptiest_Mo_site_before_it_was_emptied": {"neighbours_A": {"Si": [2.6, 2.6, 2.6, 2.6, 2.6, 2.6, 2.6, 2.6, 2.62, 2.62], "Mo": [3.2, 3.2, 3.2, 3.2]}, "next_atom_beyond_those_A": 4.14, "Voronoi_volume_A3": 13.3}, "nearest_atom_to_that_site_now_A": 2.0, "over_the_lowest_form_eV": {"r²SCAN": 3.05}}, {"form": "C", "antisites": ["Si on Mo, 2.6 Å from the empty site"], "atoms_between_sites": ["Mo"], "element_of_the_empty_site": "Si", "emptiest_Si_site_before_it_was_emptied": {"neighbours_A": {"Si": [2.58, 2.63, 2.63, 2.63, 2.63, 3.2, 3.2, 3.2, 3.2], "Mo": [2.6, 2.6, 2.6, 2.6, 2.62]}, "next_atom_beyond_those_A": 4.11, "Voronoi_volume_A3": 13.4}, "nearest_atom_to_that_site_now_A": 1.92, "host_atoms_well_off_their_sites": 1, "over_the_lowest_form_eV": {"r²SCAN": 3.39}}, {"form": "D", "antisites": ["Si on Mo, 2.6 Å from the empty site"], "atoms_between_sites": ["Mo"], "element_of_the_empty_site": "Si", "emptiest_Si_site_before_it_was_emptied": {"neighbours_A": {"Si": [2.58, 2.63, 2.63, 2.63, 2.63, 3.2, 3.2, 3.2, 3.2], "Mo": [2.6, 2.6, 2.6, 2.6, 2.62]}, "next_atom_beyond_those_A": 4.11, "Voronoi_volume_A3": 13.4}, "nearest_atom_to_that_site_now_A": 1.8, "host_atoms_well_off_their_sites": 1, "over_the_lowest_form_eV": {"r²SCAN": 4.11}}, {"form": "E", "antisites": ["Si on Mo, 2.6 Å from the empty site"], "atoms_between_sites": ["Mo"], "element_of_the_empty_site": "Si", "emptiest_Si_site_before_it_was_emptied": {"neighbours_A": {"Si": [2.58, 2.63, 2.63, 2.63, 2.63, 3.2, 3.2, 3.2, 3.2], "Mo": [2.6, 2.6, 2.6, 2.6, 2.62]}, "next_atom_beyond_those_A": 4.11, "Voronoi_volume_A3": 13.4}, "nearest_atom_to_that_site_now_A": 1.94, "over_the_lowest_form_eV": {"r²SCAN": 4.12}}, {"form": "F", "antisites": ["Si on Mo, 2.6 Å from the empty site"], "atoms_between_sites": ["Mo"], "element_of_the_empty_site": "Si", "emptiest_Si_site_before_it_was_emptied": {"neighbours_A": {"Si": [2.58, 2.63, 2.63, 2.63, 2.63, 3.2, 3.2, 3.2, 3.2], "Mo": [2.6, 2.6, 2.6, 2.6, 2.62]}, "next_atom_beyond_those_A": 4.11, "Voronoi_volume_A3": 13.4}, "nearest_atom_to_that_site_now_A": 2.16, "over_the_lowest_form_eV": {"r²SCAN": 4.24}}, {"form": "G", "antisites": ["Mo on Si, 3.2 Å from the empty site", "Si on Mo, 2.6 Å from the empty site"], "element_of_the_empty_site": "Si", "emptiest_Si_site_before_it_was_emptied": {"neighbours_A": {"Si": [2.58, 2.63, 2.63, 2.63, 2.63, 3.2, 3.2, 3.2, 3.2], "Mo": [2.6, 2.6, 2.6, 2.6, 2.62]}, "next_atom_beyond_those_A": 4.11, "Voronoi_volume_A3": 13.4}, "nearest_atom_to_that_site_now_A": 2.49, "over_the_lowest_form_eV": {"r²SCAN": 4.43}}], "main_hops": [{"hop": 1, "between_forms": ["A", "A"], "atoms_that_move_A": [["Si", 2.36]], "Si_at_the_top": {"neighbours_A": {"Mo": [2.36, 2.36], "Si": [2.53, 2.53, 2.66, 2.66]}, "next_atom_beyond_those_A": 3.14, "Voronoi_volume_A3": 16.4, "Bader_charge_e": 0.08}, "top_over_its_two_ends_eV": {"r²SCAN": [0.58, 0.58]}, "top_over_the_lowest_form_eV": {"r²SCAN": 0.58}}], "lowest_route_in_any_direction": {"hops_in_a_repeat": 2, "repeat_A": 3.2, "highest_hop": 1, "migration_barrier_eV": {"r²SCAN": 0.58, "PBEsol": 0.59, "RPBE": 0.53}}}], "at_the_interface": [{"defect": "the Si vacancy", "searched": {"PET-MAD": {"starts": 799, "forms": 265, "paths": 76}, "r²SCAN": {"forms": 11, "paths": 8, "further_tops_looked_at": 3}}, "forms": [{"form": "A", "antisites": ["Mo on Si, 4.1 Å from the empty site", "Si on Mo, 2.6 Å from the empty site"], "element_of_the_empty_site": "Si", "emptiest_Si_site_before_it_was_emptied": {"height_A": -0.89, "neighbours_A": {"N": [1.81]}, "next_atom_beyond_those_A": 2.41, "Voronoi_volume_A3": 15.4}, "nearest_atom_to_that_site_now_A": 1.96, "over_the_lowest_form_eV": {"r²SCAN": 0.0}}, {"form": "B", "antisites": ["Mo on Si, 4.7 Å from the empty site", "Si on Mo, 2.6 Å from the empty site"], "element_of_the_empty_site": "Si", "emptiest_Si_site_before_it_was_emptied": {"height_A": -0.88, "neighbours_A": {"N": [1.83]}, "next_atom_beyond_those_A": 2.53, "Voronoi_volume_A3": 15.3}, "nearest_atom_to_that_site_now_A": 2.02, "over_the_lowest_form_eV": {"r²SCAN": 0.04}}, {"form": "C", "emptiest_Si_site_before_it_was_emptied": {"height_A": -3.33, "neighbours_A": {"Mo": [2.42, 2.48, 2.53, 2.56, 2.8], "Si": [2.5, 2.56, 2.63, 2.76, 2.85, 2.98]}, "next_atom_beyond_those_A": 3.21, "Voronoi_volume_A3": 13.2}, "nearest_atom_to_that_site_now_A": 2.19, "over_the_lowest_form_eV": {"r²SCAN": 0.12}}, {"form": "D", "emptiest_Si_site_before_it_was_emptied": {"height_A": -3.32, "neighbours_A": {"Mo": [2.41, 2.49, 2.52, 2.56, 2.81], "Si": [2.5, 2.55, 2.63, 2.76, 2.87, 2.99]}, "next_atom_beyond_those_A": 3.21, "Voronoi_volume_A3": 13.2}, "nearest_atom_to_that_site_now_A": 2.18, "over_the_lowest_form_eV": {"r²SCAN": 0.13}}, {"form": "E", "emptiest_Si_site_before_it_was_emptied": {"height_A": -3.07, "neighbours_A": {"Si": [2.53, 2.54, 2.56, 2.68, 2.79], "Mo": [2.56, 2.6, 2.63, 2.67]}, "next_atom_beyond_those_A": 3.2, "Voronoi_volume_A3": 14.9}, "nearest_atom_to_that_site_now_A": 1.5, "host_atoms_well_off_their_sites": 1, "over_the_lowest_form_eV": {"r²SCAN": 0.52}}, {"form": "F", "antisites": ["Mo on Si, 4.4 Å from the empty site", "Si on Mo, 3.6 Å from the empty site"], "element_of_the_empty_site": "Si", "emptiest_Si_site_before_it_was_emptied": {"height_A": -3.33, "neighbours_A": {"Mo": [2.42, 2.48, 2.53, 2.56, 2.8], "Si": [2.5, 2.56, 2.63, 2.76, 2.85, 2.98]}, "next_atom_beyond_those_A": 3.21, "Voronoi_volume_A3": 13.2}, "nearest_atom_to_that_site_now_A": 2.2, "over_the_lowest_form_eV": {"r²SCAN": 0.57}}, {"form": "G", "emptiest_Si_site_before_it_was_emptied": {"height_A": -3.08, "neighbours_A": {"Si": [2.52, 2.54, 2.55, 2.68, 2.86], "Mo": [2.56, 2.6, 2.62, 2.67]}, "next_atom_beyond_those_A": 3.2, "Voronoi_volume_A3": 15.1}, "nearest_atom_to_that_site_now_A": 1.36, "host_atoms_well_off_their_sites": 1, "over_the_lowest_form_eV": {"r²SCAN": 0.58}}, {"form": "H", "antisites": ["Mo on Si, 4.4 Å from the empty site", "Si on Mo, 3.6 Å from the empty site"], "element_of_the_empty_site": "Si", "emptiest_Si_site_before_it_was_emptied": {"height_A": -3.32, "neighbours_A": {"Mo": [2.41, 2.49, 2.52, 2.56, 2.81], "Si": [2.5, 2.55, 2.63, 2.76, 2.87, 2.99]}, "next_atom_beyond_those_A": 3.21, "Voronoi_volume_A3": 13.2}, "nearest_atom_to_that_site_now_A": 2.19, "over_the_lowest_form_eV": {"r²SCAN": 0.67}}, {"form": "I", "emptiest_Si_site_before_it_was_emptied": {"height_A": -2.99, "neighbours_A": {"Si": [2.41, 2.52, 2.63, 2.65, 2.73], "Mo": [2.52, 2.64, 2.65, 2.73]}, "next_atom_beyond_those_A": 3.24, "Voronoi_volume_A3": 14.8}, "nearest_atom_to_that_site_now_A": 2.43, "over_the_lowest_form_eV": {"r²SCAN": 0.98}}, {"form": "J", "emptiest_Si_site_before_it_was_emptied": {"height_A": -2.95, "neighbours_A": {"Si": [2.41, 2.53, 2.63, 2.65, 2.75], "Mo": [2.53, 2.65, 2.65, 2.76]}, "next_atom_beyond_those_A": 3.27, "Voronoi_volume_A3": 14.9}, "nearest_atom_to_that_site_now_A": 2.45, "over_the_lowest_form_eV": {"r²SCAN": 1.01}}], "main_hops": [{"hop": 1, "between_forms": ["E", "C"], "atoms_that_move_A": [["Si", 1.4]], "Si_at_the_top": {"height_A": -3.43, "neighbours_A": {"Mo": [2.38, 2.42, 2.68], "Si": [2.39, 2.53, 2.9]}, "next_atom_beyond_those_A": 2.99, "Voronoi_volume_A3": 16.3, "Bader_charge_e": 0.02}, "top_over_its_two_ends_eV": {"r²SCAN": [0.06, 0.46]}, "top_over_the_lowest_form_eV": {"r²SCAN": 0.58}}, {"hop": 2, "between_forms": ["D", "G"], "atoms_that_move_A": [["Si", 1.26]], "Si_at_the_top": {"height_A": -3.5, "neighbours_A": {"Mo": [2.36, 2.39], "Si": [2.38, 2.42]}, "next_atom_beyond_those_A": 2.85, "Voronoi_volume_A3": 16.4, "Bader_charge_e": -0.03}, "top": "Its higher end, as no barrier was found between the two.", "top_over_its_two_ends_eV": {"r²SCAN": [0.45, 0.0]}, "top_over_the_lowest_form_eV": {"r²SCAN": 0.58}}, {"hop": 3, "between_forms": ["E", "G"], "atoms_that_move_A": [["Si", 2.36], ["Si", 1.33], ["Si", 1.22]], "Si_at_the_top": {"height_A": -2.8, "neighbours_A": {"Mo": [2.38, 2.38, 2.66], "Si": [2.78, 2.88]}, "next_atom_beyond_those_A": 3.23, "Voronoi_volume_A3": 19.2, "Bader_charge_e": -0.0}, "top_over_its_two_ends_eV": {"r²SCAN": [0.58, 0.52]}, "top_over_the_lowest_form_eV": {"r²SCAN": 1.1}}, {"hop": 4, "between_forms": ["D", "C"], "atoms_that_move_A": [["Si", 2.2]], "Si_at_the_top": {"height_A": -3.05, "neighbours_A": {"Mo": [2.44, 2.44, 2.44, 2.49, 2.49]}, "next_atom_beyond_those_A": 2.91, "Voronoi_volume_A3": 16.3, "Bader_charge_e": -0.09}, "top_over_its_two_ends_eV": {"r²SCAN": [1.07, 1.08]}, "top_over_the_lowest_form_eV": {"r²SCAN": 1.2}}, {"hop": 5, "between_forms": ["G", "I"], "atoms_that_move_A": [["Si", 2.33], ["Si", 1.26]], "Si_at_the_top": {"height_A": -3.3, "neighbours_A": {"Mo": [2.38, 2.42, 2.77], "Si": [2.46, 2.6, 2.91, 2.98, 3.03]}, "next_atom_beyond_those_A": 3.43, "Voronoi_volume_A3": 18.3, "Bader_charge_e": 0.04}, "top_over_its_two_ends_eV": {"r²SCAN": [0.69, 0.29]}, "top_over_the_lowest_form_eV": {"r²SCAN": 1.27}}, {"hop": 6, "between_forms": ["E", "J"], "atoms_that_move_A": [["Si", 2.3], ["Si", 1.15]], "Si_at_the_top": {"height_A": -3.26, "neighbours_A": {"Mo": [2.38, 2.44, 2.77], "Si": [2.48, 2.64, 2.89, 2.94, 2.94]}, "next_atom_beyond_those_A": 3.41, "Voronoi_volume_A3": 18.3, "Bader_charge_e": 0.04}, "top_over_its_two_ends_eV": {"r²SCAN": [0.77, 0.28]}, "top_over_the_lowest_form_eV": {"r²SCAN": 1.29}}, {"hop": 7, "between_forms": ["J", "I"], "atoms_that_move_A": [["Si", 2.51]], "Si_at_the_top": {"height_A": -2.37, "neighbours_A": {"Si": [2.41, 2.43], "Mo": [2.47, 2.47]}, "next_atom_beyond_those_A": 3.06, "Voronoi_volume_A3": 19.0, "Bader_charge_e": -0.03}, "top_over_its_two_ends_eV": {"r²SCAN": [0.61, 0.63]}, "top_over_the_lowest_form_eV": {"r²SCAN": 1.61}}], "lowest_route_along_[-111]": {"hops_in_a_repeat": 4, "repeat_A": {"[-111]": 9.04, "the normal to [-111]": 0.0}, "highest_hop": 4, "migration_barrier_eV": {"r²SCAN": 1.2, "PBEsol": 0.88, "RPBE": 1.07}}, "lowest_route_along_the_normal_to_[-111]": {"hops_in_a_repeat": 4, "repeat_A": {"[-111]": 4.5, "the normal to [-111]": 7.84}, "highest_hop": 7, "migration_barrier_eV": {"r²SCAN": 1.61, "PBEsol": 1.45, "RPBE": 1.55}}}], "result": {"in the perfect crystal": {"migration_barrier_eV": {"r²SCAN": 0.58, "PBEsol": 0.59, "RPBE": 0.53}}, "along [-111]": {"migration_barrier_eV": {"r²SCAN": 1.2, "PBEsol": 0.88, "RPBE": 1.07}}, "along the normal to [-111]": {"migration_barrier_eV": {"r²SCAN": 1.61, "PBEsol": 1.45, "RPBE": 1.55}}, "segregation_energy_eV_negative_if_bound": {"r²SCAN": -1.0, "PBEsol": -0.76, "RPBE": -0.87}, "easiest_top_over_the_lowest_state_in_the_perfect_crystal_eV": {"r²SCAN": 0.2, "PBEsol": 0.12, "RPBE": 0.2}, "easiest_direction_less_the_perfect_crystal_eV": {"r²SCAN": 0.62, "PBEsol": 0.3, "RPBE": 0.54}, "agreement": "The methods agree on the sign. In r²SCAN, PBEsol and RPBE the migration barrier is higher along the interface. They span 0.32 eV, or 52% of the largest.", "with_the_segregation_energy_counted": {"about": "That difference plus the segregation energy is the change in the activation energy of the flux that this defect carries, while it's dilute and in equilibrium with the perfect crystal. A strongly bound one soon fills its sites, and then gains less. Another defect may carry more.", "easiest_direction_less_the_perfect_crystal_eV": {"r²SCAN": -0.38, "PBEsol": -0.46, "RPBE": -0.33}, "agreement": "The methods agree on the sign. In r²SCAN, PBEsol and RPBE that flux has a lower activation energy along the interface. They span 0.13 eV, or 28% of the largest."}, "log10_rates": {"about": "The common logarithm of (kT/h) exp(−E/kT), per second, with that migration barrier as E. The prefactor is assumed, and entropies and correlation are left out, so it may be off by a few powers of ten. It's for a defect that is already there.", "at_100_C": {"easiest direction": {"r²SCAN": -3.3, "PBEsol": 1.0, "RPBE": -1.6, "spread": 4.3}, "perfect crystal": {"r²SCAN": 5.1, "PBEsol": 4.9, "RPBE": 5.7, "spread": 0.8}}, "at_400_C": {"easiest direction": {"r²SCAN": 4.2, "PBEsol": 6.6, "RPBE": 5.1, "spread": 2.4}, "perfect crystal": {"r²SCAN": 8.8, "PBEsol": 8.7, "RPBE": 9.2, "spread": 0.5}}}}, "structures": {"of": "the Si vacancy, at the interface, relaxed in r²SCAN", "cell_A": [[9.0347, 0.0, 0.0], [4.4959, 7.8367, 0.0], [1.1527, 0.6486, 26.192]], "interface_at_z_A": 13.1, "symbols": "Mo Mo Mo Mo N N N N N N N N N Al Al Al Al Al Al Al Al Al Si Si Si Si Si Si Si Si Mo Mo Mo Mo Mo Mo Mo Mo Mo Mo Mo Mo Mo Mo Mo Mo Mo Mo Mo Mo N N N N N N N N N Al Al Al Al Al Al Al Al Al N N N N N N N N N Al Al Al Al Al Al Al Al Al N N N N N N N N N Al Al Al Al Al Al Al Al Al Mo Mo Mo Si Si Si Si Si Si Si Si Si Si Si Si Si Si Si Si Si Si Si Si Si Si Si Si Si Si Si Si Si Si Si Si Si Si Si Si Si Si Si Si Si Si Si Si Si", "lowest_form_A": [[9.97, 1.0, 24.8], [5.44, 1.0, 24.95], [12.21, 4.9, 24.95], [7.68, 4.9, 24.84], [4.28, 1.22, 21.63], [5.8, 3.82, 21.65], [7.31, 6.45, 21.56], [7.33, 1.23, 21.64], [8.83, 3.82, 21.56], [10.3, 6.43, 21.68], [10.33, 1.21, 21.51], [11.82, 3.8, 21.62], [13.35, 6.43, 21.63], [4.3, 2.95, 22.34], [5.85, 5.56, 22.3], [7.25, 8.18, 22.23], [7.34, 3.0, 22.3], [8.76, 5.53, 22.29], [10.31, 8.2, 22.34], [10.3, 2.91, 22.22], [11.84, 5.55, 22.33], [13.35, 8.19, 22.27], [3.21, 2.31, 24.91], [9.95, 3.62, 24.79], [7.7, 2.29, 24.82], [5.39, 3.58, 24.9], [5.43, 6.22, 24.81], [12.15, 7.5, 24.74], [9.95, 6.22, 24.81], [7.7, 7.52, 24.8], [5.38, 6.22, 0.89], [9.9, 6.22, 0.91], [3.13, 2.29, 0.96], [7.65, 2.3, 0.89], [6.5, 4.26, 3.16], [11.01, 4.26, 3.16], [4.24, 0.34, 3.17], [8.76, 0.34, 3.15], [7.6, 2.29, 5.41], [3.09, 2.3, 5.42], [9.86, 6.2, 5.42], [5.34, 6.22, 5.41], [8.72, 0.32, 7.65], [4.19, 0.34, 7.68], [10.98, 4.23, 7.66], [6.45, 4.26, 7.65], [5.27, 6.25, 9.9], [9.82, 6.2, 9.9], [3.05, 2.3, 10.01], [7.48, 4.86, 10.6], [4.39, 3.0, 13.95], [5.89, 5.56, 13.97], [7.4, 8.18, 14.07], [7.5, 3.0, 13.99], [8.97, 5.56, 14.02], [10.42, 8.24, 14.03], [10.51, 2.98, 14.11], [11.93, 5.63, 14.12], [13.46, 8.24, 14.08], [4.36, 1.23, 14.59], [5.94, 3.82, 14.62], [7.42, 6.48, 14.57], [7.46, 1.25, 14.68], [8.98, 3.85, 14.75], [10.44, 6.49, 14.7], [1.48, 1.21, 14.67], [2.94, 3.91, 14.74], [4.4, 6.49, 14.68], [4.41, 1.25, 16.52], [5.9, 3.83, 16.5], [7.39, 6.42, 16.5], [7.4, 1.24, 16.56], [8.91, 3.84, 16.58], [10.39, 6.47, 16.58], [1.37, 1.24, 16.57], [2.9, 3.86, 16.6], [4.39, 6.46, 16.56], [4.4, 2.96, 17.21], [5.89, 5.57, 17.18], [7.39, 8.18, 17.12], [7.39, 2.97, 17.21], [8.89, 5.6, 17.21], [10.38, 8.21, 17.22], [10.42, 2.97, 17.21], [11.91, 5.61, 17.23], [13.4, 8.2, 17.19], [4.35, 2.96, 19.09], [5.84, 5.56, 19.07], [7.36, 8.18, 19.02], [7.35, 2.96, 19.08], [8.86, 5.58, 19.08], [10.35, 8.19, 19.11], [10.38, 2.97, 19.07], [11.86, 5.58, 19.11], [13.35, 8.18, 19.07], [4.34, 1.22, 19.73], [5.84, 3.83, 19.75], [7.35, 6.45, 19.69], [7.36, 1.22, 19.75], [8.86, 3.83, 19.7], [10.35, 6.45, 19.78], [1.35, 1.21, 19.65], [2.84, 3.83, 19.74], [4.34, 6.45, 19.74], [7.59, 2.28, 9.83], [8.78, 0.41, 12.02], [11.92, 5.86, 11.95], [7.64, 7.52, 0.88], [0.86, 0.98, 0.88], [12.17, 7.53, 0.82], [5.39, 0.98, 0.89], [5.4, 3.61, 0.88], [3.12, 4.91, 0.88], [9.91, 3.61, 0.88], [7.63, 4.9, 0.85], [8.76, 5.57, 3.14], [6.48, 6.86, 3.15], [4.24, 5.57, 3.14], [10.99, 6.86, 3.14], [6.51, 1.65, 3.14], [4.23, 2.94, 3.17], [1.99, 1.64, 3.16], [8.74, 2.94, 3.14], [9.87, 3.61, 5.39], [7.59, 4.9, 5.42], [5.36, 3.6, 5.42], [3.07, 4.9, 5.4], [12.12, 7.52, 5.4], [5.34, 0.98, 5.4], [7.61, 7.52, 5.44], [0.82, 0.98, 5.4], [1.95, 1.63, 7.66], [8.68, 2.94, 7.65], [6.45, 1.63, 7.68], [4.2, 2.92, 7.69], [4.21, 5.57, 7.64], [10.94, 6.86, 7.66], [8.68, 5.54, 7.76], [6.44, 6.85, 7.7], [7.56, 7.49, 9.9], [0.82, 0.99, 9.89], [12.01, 7.55, 9.88], [5.24, 1.0, 10.31], [5.36, 3.56, 9.9], [3.11, 4.83, 9.78], [9.76, 3.62, 9.79], [10.8, 8.12, 12.28], [4.05, 3.44, 12.21], [10.64, 3.2, 12.32], [5.54, 5.37, 12.22], [9.32, 5.26, 12.29], [8.01, 2.93, 12.24]], "top_of_the_easiest_route_A": [[9.97, 1.0, 24.8], [5.44, 1.0, 24.95], [12.21, 4.9, 24.95], [7.68, 4.9, 24.84], [4.28, 1.22, 21.63], [5.8, 3.82, 21.65], [7.31, 6.45, 21.56], [7.33, 1.23, 21.64], [8.83, 3.82, 21.56], [10.3, 6.43, 21.68], [10.33, 1.21, 21.51], [11.82, 3.8, 21.62], [13.35, 6.43, 21.63], [4.3, 2.95, 22.34], [5.85, 5.56, 22.3], [7.25, 8.18, 22.23], [7.34, 3.0, 22.3], [8.76, 5.53, 22.29], [10.31, 8.2, 22.34], [10.3, 2.91, 22.22], [11.84, 5.55, 22.33], [13.35, 8.19, 22.27], [3.21, 2.31, 24.91], [9.95, 3.62, 24.79], [7.7, 2.29, 24.82], [5.39, 3.58, 24.9], [5.43, 6.22, 24.81], [12.15, 7.5, 24.74], [9.95, 6.22, 24.81], [7.7, 7.52, 24.8], [5.41, 6.22, 0.89], [9.93, 6.23, 0.92], [3.15, 2.3, 0.96], [7.68, 2.3, 0.89], [6.54, 4.27, 3.17], [11.06, 4.27, 3.17], [4.29, 0.35, 3.18], [8.81, 0.35, 3.16], [7.68, 2.31, 5.43], [3.17, 2.31, 5.43], [9.92, 6.23, 5.43], [5.4, 6.23, 5.42], [8.81, 0.35, 7.66], [4.3, 0.35, 7.7], [11.06, 4.27, 7.61], [6.54, 4.28, 7.68], [5.44, 6.24, 9.91], [9.84, 6.38, 10.0], [3.25, 2.16, 10.01], [7.66, 2.32, 9.9], [4.27, 2.97, 13.91], [5.78, 5.53, 13.95], [7.3, 8.16, 13.91], [7.3, 2.93, 13.99], [8.81, 5.52, 13.93], [10.28, 8.17, 13.96], [10.33, 2.92, 14.14], [11.8, 5.56, 14.14], [13.32, 8.15, 14.18], [4.28, 1.22, 14.56], [5.79, 3.8, 14.6], [7.31, 6.41, 14.55], [7.31, 1.18, 14.68], [8.83, 3.79, 14.68], [10.3, 6.42, 14.65], [1.29, 1.2, 14.69], [2.76, 3.83, 14.69], [4.26, 6.42, 14.71], [4.3, 1.21, 16.46], [5.8, 3.81, 16.49], [7.3, 6.42, 16.45], [7.29, 1.21, 16.56], [8.79, 3.82, 16.55], [10.29, 6.44, 16.54], [1.3, 1.19, 16.57], [2.8, 3.82, 16.57], [4.29, 6.41, 16.58], [4.3, 2.94, 17.18], [5.8, 5.55, 17.18], [7.31, 8.16, 17.15], [7.29, 2.94, 17.19], [8.8, 5.56, 17.18], [10.28, 8.17, 17.2], [10.32, 2.94, 17.17], [11.8, 5.56, 17.21], [13.31, 8.16, 17.18], [4.3, 2.94, 19.07], [5.8, 5.55, 19.07], [7.31, 8.16, 19.03], [7.3, 2.95, 19.08], [8.81, 5.56, 19.06], [10.3, 8.17, 19.1], [10.32, 2.95, 19.05], [11.81, 5.56, 19.1], [13.3, 8.16, 19.07], [4.3, 1.21, 19.74], [5.8, 3.82, 19.74], [7.3, 6.43, 19.7], [7.31, 1.21, 19.74], [8.82, 3.82, 19.69], [10.3, 6.43, 19.77], [1.29, 1.2, 19.64], [2.79, 3.81, 19.73], [4.29, 6.43, 19.74], [10.31, 2.81, 11.92], [8.82, 0.3, 12.03], [11.79, 5.72, 11.94], [7.67, 7.53, 0.9], [0.89, 0.99, 0.89], [12.2, 7.54, 0.84], [5.41, 0.99, 0.9], [5.42, 3.62, 0.9], [3.14, 4.91, 0.89], [9.93, 3.62, 0.89], [7.65, 4.91, 0.86], [8.81, 5.58, 3.16], [6.52, 6.87, 3.17], [4.29, 5.58, 3.16], [11.04, 6.87, 3.16], [6.56, 1.66, 3.17], [4.28, 2.96, 3.18], [2.04, 1.66, 3.18], [8.79, 2.95, 3.16], [9.93, 3.62, 5.44], [7.66, 4.91, 5.45], [5.43, 3.63, 5.45], [3.16, 4.92, 5.44], [12.19, 7.54, 5.44], [5.41, 1.0, 5.44], [7.68, 7.54, 5.44], [0.9, 1.0, 5.44], [2.05, 1.66, 7.69], [8.82, 2.99, 7.77], [6.56, 1.67, 7.7], [4.29, 2.96, 7.75], [4.26, 5.56, 7.78], [11.04, 6.88, 7.69], [8.8, 5.58, 7.74], [6.52, 6.87, 7.69], [7.61, 7.48, 9.97], [0.9, 1.08, 9.88], [12.17, 7.48, 9.87], [5.49, 1.07, 10.02], [5.44, 3.64, 10.04], [2.03, 4.27, 10.05], [7.66, 4.91, 10.03], [10.78, 7.97, 12.22], [3.8, 3.41, 12.2], [2.31, 0.56, 12.17], [5.22, 5.69, 12.26], [9.32, 5.12, 12.22], [7.82, 2.64, 12.3]]}, "run_times": ["search for forms and paths on the learned potential PET-MAD (152 atoms): 3,290 s on 16 vCPUs (Intel Xeon).", "r²SCAN relaxations of forms, paths and saddles in the DFT code, 26 runs (80 to 152 atoms): 191 to 8,927 s each on 8 vCPUs (AMD EPYC, Intel Xeon).", "search for forms and paths on the learned potential PET-MAD, 13 runs (80 to 152 atoms): 3 to 1,062 s each on 8 vCPUs (AMD EPYC, Intel Xeon).", "r²SCAN single point, with a search for lower electronic states, in the DFT code, 16 runs (152 atoms): 413 to 1,921 s each on 16 vCPUs (AMD EPYC, Intel Xeon).", "PBEsol stresses of the perfect crystal, for its lattice, in the DFT code (3 atoms): 20 s on 16 vCPUs (AMD EPYC).", "PBEsol single point, with a search for lower electronic states, in the DFT code, 4 runs (152 atoms): 210 to 750 s each on 16 vCPUs (Intel Xeon).", "RPBE stresses of the perfect crystal, for its lattice, in the DFT code (3 atoms): 19 s on 16 vCPUs (AMD EPYC).", "RPBE single point, with a search for lower electronic states, in the DFT code, 4 runs (152 atoms): 198 to 878 s each on 16 vCPUs (AMD EPYC, Intel Xeon).", "r²SCAN single point, with a search for lower electronic states, in the DFT code (153 atoms): 66 s on one H200.", "PBEsol single point, with a search for lower electronic states, in the DFT code (153 atoms): 22 s on one H200.", "RPBE single point, with a search for lower electronic states, in the DFT code (153 atoms): 23 s on one H200.", "r²SCAN single point, with a search for lower electronic states, in the DFT code, 11 runs (80 to 81 atoms): 231 to 552 s each on 8 vCPUs (AMD EPYC, Intel Xeon).", "PBEsol single point, with a search for lower electronic states, in the DFT code, 5 runs (80 to 81 atoms): 68 to 224 s each on 8 vCPUs (AMD EPYC).", "RPBE single point, with a search for lower electronic states, in the DFT code, 5 runs (80 to 81 atoms): 96 to 201 s each on 8 vCPUs (AMD EPYC).", "r²SCAN relaxation (80 atoms): 115 s on 8 vCPUs (Intel Xeon).", "rev-vdW-DF2 stresses of the perfect crystal, for its lattice, in the DFT code (3 atoms): 36 s on 16 vCPUs (Intel Xeon).", "rev-vdW-DF2 single point, with a search for lower electronic states, in the DFT code, 2 runs (80 to 81 atoms): 86 to 112 s each on 8 vCPUs (AMD EPYC).", "r²SCAN relaxation (431 atoms): 16 s on one H100.", "r²SCAN single point, with a search for lower electronic states, in the DFT code, 2 runs (431 to 432 atoms): 56 to 69 s each on one H100.", "PBEsol single point, with a search for lower electronic states, in the DFT code, 2 runs (431 to 432 atoms): 24 to 35 s each on one H100.", "RPBE single point, with a search for lower electronic states, in the DFT code, 2 runs (431 to 432 atoms): 19 to 32 s each on one H100.", "rev-vdW-DF2 single point, with a search for lower electronic states, in the DFT code, 2 runs (431 to 432 atoms): 22 to 34 s each on one H100."]}